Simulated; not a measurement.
{"material": "I4/mmm NbPd₃(001) on I-42m Cu₂ZnGeSe₄(001)", "family": "metals on semiconductors and insulators", "design": {"substrate": "Cu2ZnGeSe4", "film": "NbPd3", "fit": 1}, "method": "One abrupt interface between two stoichiometric slabs in vacuum, at 0 K, with the film strained to the substrate. Indices are on the axes of each space group's standard setting. Each crystal was relaxed beforehand in r²SCAN+rVV10 in VASP. The learned potential PET-MAD ranked its faces and endings, and with D3 chose the arrangement, and but for magnetic metals and some other magnets set the film's thinning and inner displacements and each slab's far face, which DFT holds as they are. r²SCAN+rVV10 in our DFT code (PAW, 480 eV, dipole correction) relaxed up to 6 Å on each side of the interface, and the same atoms of each slab alone, for up to three pairs of endings. The values are those of the pair with the highest work of separation less the cost of its two cuts, which is the potential's less what the bare slabs gain in DFT. Band edges are those of the unstrained bulk crystals in HSE06, plus any spin–orbit shift from r²SCAN in VASP, lined up by the atoms' potentials in each slab's middle, and followed to the interface along any field there.", "check_against_measurements": {"summary": "The barriers were compared with published measurements on 249 pairs, whatever face was measured and with a pair's two barriers related by its measured gap, and were 0.45 eV off for electrons and 0.53 for holes (root mean square), with the largest misses on wide gaps. Their differences between two substrates under one metal beat predicting none, though for electrons only narrowly without the gaps of over 5 eV, but those between two metals on one substrate didn't: they were 0.44 eV off against 0.38, though 70% of those measured at 0.2 eV or more had the right sign. The works were compared with those of 62 pairs, mostly from liquid drops on ceramics or glass and then raised by 28% (the median by which the solid metals' calculated surface energies exceed their liquids' measured surface tensions), and were 0.76 J/m² too high on average, most of all on nitrides, SiC and diamond, and their differences were worse than predicting none (1.04 against 0.54 J/m²). The dipole is unchecked. Where two metals' barriers were calculated to differ by 0.65 eV or more, the measured difference was typically a third of that, so a ranking of metals is the calculation's, and may not hold in real contacts. The 25 electron barriers that were calculated at 0.6 eV or less, with 1.5 eV or more for holes, were 0.5 eV too low on average. About a fifth of the library was added after this comparison: most of its magnets, ordered alloys and semimetals, every crystal of over 24 atoms, and those with Pr, Nd or a noble gas. Eleven electron barriers with those metals, seven of them Cr's, were then 0.77 eV off, or 0.43 without Cr on BN, which was 2.2 eV too low. Three more were stopped unfinished.", "properties": {"electron barrier": {"bar": "missed, with an error in a change of substrate of 0.63 eV, against a bar of 0.40 and 1.31 for predicting no change", "least_change_taken_as_resolved": "0.65 eV"}, "hole barrier": {"bar": "missed, with an error in a change of substrate of 0.80 eV, against a bar of 0.40 and 1.71 for predicting no change", "least_change_taken_as_resolved": "0.8 eV"}}, "failed": {"a barrier's change between two metals on one substrate": "an error of 0.44 eV, against a bar of 0.40 and 0.38 for predicting no change", "work of separation": "an error in a change of 1.04 J/m², against a bar of 0.45 and 0.54 for predicting no change"}}, "warnings": ["Nothing tests how far the two crystals would react in time, or whether this interface could be grown. Other faces, endings or oxygen contents can give very different values."], "caution": "Some of these results are doubtful; see the notes after them.", "substrate": {"formula": "Cu2ZnGeSe4", "space_group": "I-42m", "lattice_lengths_A": [5.562, 5.562, 11.136], "face": "(001)", "cells_in_the_ending": 1, "outer_planes_before_relaxing": "Cu, Se₂ at 1.3 Å, ZnGe at 2.8 Å (the cut goes through a plane of Cu₂, and leaves it partly filled, with Cu)", "on_the_relaxed_bare_face": "each element's outermost atom lies at a depth of 0.0 Å for Cu, 0.2 Å for Se, 1.6 Å for Zn and 1.7 Å for Ge", "hse06_gap_eV": 0.8, "r2scan_rvv10_gap_without_spin_orbit_coupling_eV": 0.11, "spin_orbit_coupling_included": true, "bare_ionisation_energy_eV": 5.18, "bare_electron_affinity_eV": 4.38}, "film": {"formula": "NbPd3", "space_group": "I4/mmm", "lattice_lengths_A": [3.896, 3.896, 7.995], "face": "(001)", "cells_in_the_ending": 1, "outer_planes_before_relaxing": "NbPd, Pd₂ at 2.0 Å", "on_the_relaxed_bare_face": "each element's outermost atom lies at a depth of 0.0 Å for Pd and 0.1 Å for Nb", "note": "The lattice lengths are the unstrained crystal's, and the bare levels the strained film's.", "bare_work_function_eV": 4.78}, "fit": "2 cells of NbPd₃(001) on 1 of Cu₂ZnGeSe₄(001), with [1-10] along [100], in 30.9 Å² and 56 atoms; the film is strained by +0.9% and +0.9% in the plane and −0.8% along its normal", "values": {"electron_barrier_eV": 0.37, "hole_barrier_eV": 0.42, "work_of_separation_J_per_m2": 2.37, "shortest_distance_across_A": 2.55, "interface_dipole_eV": 0.02}, "standard_errors": {"electron_barrier_eV": 0.2, "hole_barrier_eV": 0.2, "interface_dipole_eV": 0.2}, "definitions": {"electron_barrier_eV": "The substrate's conduction edge less the Fermi level.", "hole_barrier_eV": "The Fermi level less the substrate's valence edge.", "work_of_separation_J_per_m2": "The energy to part the interface into two relaxed slabs, with the film still strained.", "shortest_distance_across_A": "The shortest distance between an atom of the substrate and one of the film.", "interface_dipole_eV": "How far joining raises the film's levels against the substrate's, from where a common vacuum level puts them.", "standard_errors": "Rough allowances for tied endings, a field in a slab, charge in r²SCAN's bands or a semimetal's gap on the k-mesh. They aren't statistical, and leave out the method's own error."}, "search": ["the learned potential PET-MAD, with D3's dispersion, relaxed 32 placings of 2 pairs of endings, and has a work of separation of 2.35 J/m² for this one", "Cu₂ZnGeSe₄ ends, before relaxing and in one cell of its face, in Cu, Se₂ at 1.3 Å, ZnGe at 2.8 Å (the cut goes through a plane of Cu₂, and leaves it partly filled, with Cu)", "NbPd₃ ends, before relaxing and in one cell of its face, in NbPd, Pd₂ at 2.0 Å"], "other_endings": ["in the same DFT with NbPd₃ ending in Pd₂, NbPd at 2.0 Å, which ranks 0.86 J/m² behind: electron barrier 0.14 eV, hole barrier 0.65 eV, dipole −0.14 eV and work of separation 1.51 J/m², with a bare work function of 4.38 eV for NbPd₃ and Pd–Se nearest across (its joined cell's furthest atom, of Cu, moved 0.44 Å; less sure, for charge in r²SCAN's own bands)"], "bonding": "shortest distance across 2.55 Å (Pd–Se, the film's atom first); contacts within 1.17 times their covalent radii and 0.7 Å of both atoms' shortest: Pd–Se 6.5 per nm² at 2.55–2.61 Å, Nb–Se 9.7 per nm² at 2.55–2.78 Å, Pd–Cu 6.5 per nm² at 2.66–2.67 Å, Nb–Cu 6.5 per nm² at 2.80–2.82 Å", "structure": {"cell_A": [[5.562, 0.0, 0.0], [0.0, 5.562, 0.0], [0.0, 0.0, 46.08]], "symbols": "Cu Se Se Zn Ge Se Se Cu Cu Se Se Zn Ge Se Se Cu Cu Se Se Zn Ge Se Se Cu Cu Se Se Zn Ge Se Se Cu Pd Pd Nb Pd Pd Pd Nb Pd Pd Pd Nb Pd Pd Pd Nb Pd Pd Pd Nb Pd Pd Pd Nb Pd", "substrate_atoms": 32, "positions_from_the_learned_potential_A": [[2.78, 0.02, 7.04], [1.17, 4.06, 7.23], [4.4, 1.51, 7.23], [2.78, 2.78, 8.64], [5.56, 5.56, 8.7], [4.18, 4.2, 10.14], [1.37, 1.36, 10.14], [5.56, 2.78, 11.48], [2.78, 5.56, 11.48], [4.14, 1.42, 12.82], [1.42, 4.14, 12.82], [5.56, 5.56, 14.26], [2.78, 2.78, 14.26], [1.42, 1.42, 15.7], [4.14, 4.14, 15.7], [2.78, 5.56, 17.05], [5.56, 2.78, 17.05], [1.36, 4.2, 18.39], [4.2, 1.36, 18.39], [2.78, 2.78, 19.83], [5.56, 5.56, 19.83], [4.2, 4.2, 21.27], [1.36, 1.36, 21.27], [5.55, 2.77, 22.67], [2.89, 0.09, 22.59], [4.1, 1.47, 24.08], [1.5, 4.18, 23.86], [5.5, 5.43, 25.22], [2.4, 2.66, 25.57], [1.6, 0.13, 27.27], [4.39, 3.79, 26.67], [0.62, 2.4, 27.38], [0.51, 5.43, 39.04], [3.29, 5.43, 39.04], [1.9, 1.26, 37.22], [1.9, 4.04, 37.19], [3.29, 5.43, 35.2], [0.51, 5.43, 35.2], [1.89, 4.04, 33.24], [1.9, 1.25, 33.22], [0.5, 5.41, 31.22], [3.29, 5.4, 31.25], [1.96, 1.26, 29.43], [1.81, 3.95, 29.16], [3.29, 2.65, 39.04], [0.51, 2.65, 39.04], [4.69, 4.04, 37.22], [4.68, 1.26, 37.19], [0.51, 2.65, 35.2], [3.29, 2.65, 35.2], [4.69, 1.26, 33.24], [4.68, 4.05, 33.25], [3.3, 2.68, 31.26], [0.49, 2.65, 31.25], [4.6, 3.98, 29.22], [4.65, 1.21, 29.25]], "relaxed_positions_A": [[2.78, 0.02, 7.04], [1.17, 4.06, 7.23], [4.4, 1.51, 7.23], [2.78, 2.78, 8.64], [5.56, 5.56, 8.7], [4.18, 4.2, 10.14], [1.37, 1.36, 10.14], [5.56, 2.78, 11.48], [2.78, 5.56, 11.48], [4.14, 1.42, 12.82], [1.42, 4.14, 12.82], [5.56, 5.56, 14.26], [2.78, 2.78, 14.26], [1.42, 1.42, 15.7], [4.14, 4.14, 15.7], [2.78, 5.56, 17.05], [5.56, 2.78, 17.05], [1.36, 4.2, 18.39], [4.2, 1.36, 18.39], [2.78, 2.78, 19.83], [5.56, 5.56, 19.83], [4.2, 4.2, 21.27], [1.36, 1.36, 21.27], [5.58, 2.8, 22.66], [2.86, 0.06, 22.57], [4.06, 1.47, 24.01], [1.51, 4.18, 23.92], [5.28, 5.28, 25.09], [2.32, 2.51, 25.55], [0.82, 0.05, 27.66], [4.19, 3.73, 26.63], [0.65, 2.53, 27.36], [0.66, 5.46, 39.02], [3.44, 5.46, 39.02], [2.05, 1.29, 37.19], [2.05, 4.07, 37.17], [3.44, 5.46, 35.18], [0.66, 5.46, 35.18], [2.03, 4.07, 33.23], [2.05, 1.28, 33.2], [0.65, 5.44, 31.22], [3.45, 5.43, 31.25], [2.13, 1.34, 29.43], [2.0, 3.95, 29.18], [3.44, 2.68, 39.02], [0.66, 2.68, 39.02], [4.83, 4.07, 37.19], [4.83, 1.29, 37.17], [0.66, 2.68, 35.18], [3.44, 2.68, 35.18], [4.84, 1.27, 33.22], [4.84, 4.08, 33.23], [3.46, 2.71, 31.3], [0.64, 2.68, 31.25], [4.67, 4.04, 29.18], [4.73, 1.33, 29.22]], "largest_force_eV_per_A": 0.012}, "notes_on_the_results": {"known_limit": "Against measurements of liquid metals on crystals with a gap, this method's works of separation did worse than predicting no change. They are those of ideal, clean faces, and can be many times the measured ones, above all on diamond, SiC and nitrides. Our DFT code often warns that a k-mesh, which is shifted off Γ, lacks the crystal's symmetry. For 107 bulk crystals with that warning, the HSE06 gaps were within 0.1 eV of VASP's. Its effect on the slabs is untested. ", "warnings": ["Cu₂ZnGeSe₄'s bare levels, and so the dipole, are those of its partly filled plane, and may be far from a real surface's. So may the line-up, where the crystals hardly bond.", "The Fermi level has reached r²SCAN's own valence band, whose carriers hold it back, so the barriers are less sure. The edges are read just behind the relaxed atoms.", "The joined cell has rearranged, moving an atom of Se in Cu₂ZnGeSe₄ by 1.7 Å, and another search could end elsewhere."]}, "run_times": ["structure search with the learned potential PET-MAD and D3 (56 atoms): 130 s on 16 vCPUs (AMD EPYC).", "r²SCAN+rVV10 potentials and edges of a bulk crystal in our DFT code (8 atoms): 9 s on 16 vCPUs (Intel Xeon).", "HSE06 band edges of a bulk crystal in our DFT code (8 atoms): 12 s on 16 vCPUs (AMD EPYC).", "r²SCAN+rVV10 relaxation of a slab in our DFT code, 5 runs (24 to 56 atoms): 28 to 347 s each on 16 vCPUs (AMD EPYC, Intel Xeon).", "r²SCAN+rVV10 single point of a slab in our DFT code, 5 runs (24 to 56 atoms): 14 to 192 s each on 16 vCPUs (AMD EPYC, Intel Xeon)."]}